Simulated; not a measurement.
{"title": "Ordered monolayers of R–COOH (R = octadecyl) on bare NiAl(110)", "method": "Plane-wave PAW DFT in VASP 6.6.1, at 0 K with no vibrations. rev-vdW-DF2 relaxed the structures, and r²SCAN+rVV10, optB88-vdW and BEEF-vdW are single points on those. The three vdW-DFs use VASP's recommended PAW datasets at 500 eV, and r²SCAN+rVV10 harder ones at 600 eV. The single points have real-space projectors, a dipole correction and on a metal a finer mesh of k-points than the relaxations. Smearing is Gaussian, of 0.15 eV on a metal and otherwise 0.03, and energies are extrapolated to none. At each density, rigid molecules with extended chains were packed from random starts, the learned potential PET-MAD-S with D3 relaxed and varied the best of those, and DFT relaxed the lowest few. The free molecule is the lowest of up to four conformers, with its chain extended.", "known_errors": "This kind of calculation missed our marks against measured monolayers, each of which was compared at its measured density, or else at the one with the lowest energy per molecule. For 33 layers the change of work function was off by 0.5 to 0.6 eV (69 to 87%, by the functional), mostly too negative, which is about as poor as guessing one value. Only 8 of those were measured from a clean face, and there rev-vdW-DF2 was off by 0.4 eV (56%). The tilts of 22 were off by 23° (109%), mostly too large. The thicknesses of 13 were off by 18%, and the densities of 18 by 19%, both mostly too small. The energies are unchecked. A second, harder search of 55 random layers found a packing over 0.1 eV lower for 3 of them, by up to 0.3 eV (16%). It moved their changes of work function, which depend strongly on the packing, by about 0.14 eV (12%) on average, and by up to 1.6 eV. Finer k-points moved 16 layers' energies by at most 0.02 eV (0.3% on average). The layer is a perfect crystal with at most three molecules in its cell, on a flat face. So small a cell can space the heads unevenly, which overstates a layer's crowding. A real layer has disordered chains, domains and pinholes, and may rebuild the face, as thiolates do on Cu, Ag and Au by binding adatoms. The search started from the stated form of the head, with acidic protons free to move, so another form may be lower. No barrier to forming the layer, or to its falling apart, was calculated. The energies leave out the entropy that a gas loses on binding, and any solvent, so they don't by themselves say which density forms. ", "face": {"name": "bare NiAl(110)", "made": "The slab was cut from the bulk crystal, with 4 atomic layers. The lowest 2 are held at the bulk's places. It keeps the lattice constants of r²SCAN+rVV10, and was relaxed again in each layer's own cell."}, "molecule": {"formula": "C₁₉H₃₈O₂", "smiles": "OC(=O)CCCCCCCCCCCCCCCCCC", "R": "octadecyl"}, "equation": "R–COOH → RCOO* + ½ H₂", "notation": "* marks what is on the face, and a negative energy is downhill from the clean face and the gas. A tilt is from the face's normal, and the thickness runs from the clean face's highest atom to each molecule's highest, both other than H, and is averaged over the cell's molecules. The change of work function is that of the vacuum level over the face, against that under the slab.", "layers": [{"molecules_per_nm²": 4.33, "area_per_molecule_Å²": 23.1, "molecules_in_the_cell": 1, "k_points": "7×10", "energy_of_the_equation_per_molecule_eV": {"rev-vdW-DF2": -3.0, "r²SCAN+rVV10": -3.01, "optB88-vdW": -3.77, "BEEF-vdW": -2.57}, "energy_per_area_in_rev-vdW-DF2_eV_per_nm²": -13.0, "change_of_work_function_eV": {"rev-vdW-DF2": -1.78, "r²SCAN+rVV10": -1.93, "optB88-vdW": -1.74, "BEEF-vdW": -1.71}, "work_function_of_the_clean_slab_eV": {"rev-vdW-DF2": 4.9, "r²SCAN+rVV10": 4.86, "optB88-vdW": 4.89, "BEEF-vdW": 4.9}, "tilt_of_each_tail_degrees": [41], "thickness_Å": 20.1, "gauche_bonds_within_the_cell's_tails": 0, "each_molecule's_bonds_to_the_face_Å": ["O–Al 1.90, O–Al 1.91"], "packings_relaxed_with_the_potential": 80, "DFT's_other_packings_above_it_eV_per_molecule": [0.0, 0.0]}, {"molecules_per_nm²": 3.46, "area_per_molecule_Å²": 28.9, "molecules_in_the_cell": 2, "k_points": "5×6", "energy_of_the_equation_per_molecule_eV": {"rev-vdW-DF2": -2.94, "r²SCAN+rVV10": -2.93, "optB88-vdW": -3.69, "BEEF-vdW": -2.62}, "energy_per_area_in_rev-vdW-DF2_eV_per_nm²": -10.2, "change_of_work_function_eV": {"rev-vdW-DF2": -1.58, "r²SCAN+rVV10": -1.71, "optB88-vdW": -1.55, "BEEF-vdW": -1.51}, "work_function_of_the_clean_slab_eV": {"rev-vdW-DF2": 4.89, "r²SCAN+rVV10": 4.86, "optB88-vdW": 4.88, "BEEF-vdW": 4.89}, "tilt_of_each_tail_degrees": [52, 52], "thickness_Å": 17.0, "gauche_bonds_within_the_cell's_tails": 0, "each_molecule's_bonds_to_the_face_Å": ["O–Al 1.90, O–Al 1.91", "O–Al 1.89, O–Al 1.92"], "packings_relaxed_with_the_potential": 80, "DFT's_other_packings_above_it_eV_per_molecule": [0.11]}], "between_the_densities": {"molecules_per_nm²_with_the_lowest_energy_per_molecule": {"rev-vdW-DF2": 4.33, "r²SCAN+rVV10": 4.33, "optB88-vdW": 4.33, "BEEF-vdW": 3.46}, "one_density_is_within_0.05_eV_of_the_lowest_in_every_method": true, "energy_of_each_added_molecule_eV": {"from 3.46 to 4.33 per nm²": {"rev-vdW-DF2": -3.2, "r²SCAN+rVV10": -3.3, "optB88-vdW": -4.1, "BEEF-vdW": -2.4}}, "note": "An added molecule's energy is a small difference between two layers, which magnifies their errors several times."}, "structure_of_one_layer": {"molecules_per_nm²": 4.33, "cell_Å": [[5.715, 0.0, 0.0], [0.0, 4.041, 0.0], [0.0, 0.0, 48.0]], "atoms_Å": ["Ni 2.86 2.02 1.00 held", "Al 4.29 0.00 1.00 held", "Ni 2.86 0.00 3.02 held", "Al 4.29 2.02 3.02 held", "Ni 2.86 2.02 5.05", "Al 4.28 -0.00 5.01", "Ni 2.87 -0.01 6.91", "Al 4.27 2.00 7.38", "Ni 0.00 2.02 1.00 held", "Al 1.43 0.00 1.00 held", "Ni 0.00 0.00 3.02 held", "Al 1.43 2.02 3.02 held", "Ni -0.00 2.02 5.09", "Al 1.44 -0.00 5.02", "Ni -0.02 -0.01 6.85", "Al 1.44 2.00 7.32", "O 1.14 2.11 9.20", "C 0.03 2.23 9.82", "O -1.12 2.11 9.26", "C 0.08 2.58 11.29", "C 1.46 3.02 11.77", "C 1.47 3.44 13.24", "C 2.86 3.83 13.74", "C 2.88 4.31 15.19", "C 4.29 4.67 15.68", "C 4.32 5.17 17.13", "C 5.72 5.52 17.62", "C 5.76 6.03 19.06", "C 7.16 6.37 19.56", "C 7.19 6.88 21.00", "C 8.60 7.21 21.50", "C 8.63 7.72 22.94", "C 10.04 8.05 23.44", "C 10.06 8.55 24.88", "C 11.46 8.89 25.39", "C 11.48 9.38 26.84", "C 12.88 9.75 27.34", "H -0.29 1.71 11.86", "H -0.68 3.37 11.45", "H 1.82 3.85 11.14", "H 2.18 2.19 11.61", "H 1.07 2.62 13.87", "H 0.77 4.30 13.39", "H 3.54 2.96 13.63", "H 3.27 4.62 13.08", "H 2.45 3.53 15.84", "H 2.22 5.19 15.30", "H 4.72 5.44 15.02", "H 4.94 3.78 15.59", "H 3.67 6.06 17.22", "H 3.87 4.41 17.79", "H 6.37 4.62 17.53", "H 6.17 6.28 16.95", "H 5.11 6.92 19.15", "H 5.31 5.26 19.73", "H 7.61 7.13 18.89", "H 7.81 5.47 19.47", "H 6.55 7.77 21.09", "H 6.74 6.11 21.67", "H 9.05 7.97 20.83", "H 9.25 6.32 21.41", "H 7.99 8.62 23.03", "H 8.18 6.96 23.60", "H 10.49 8.82 22.78", "H 10.68 7.16 23.35", "H 9.41 9.44 24.98", "H 9.61 7.78 25.54", "H 12.11 8.01 25.30", "H 11.91 9.67 24.74", "H 10.81 10.26 26.94", "H 11.05 8.60 27.50", "H 12.86 10.13 28.37", "H 13.33 10.52 26.70", "H 13.55 8.87 27.32"]}, "run_times": ["rev-vdW-DF2 relaxation of a molecule in VASP, with the learned potential PET-MAD-S choosing the steps, 2 runs (59 atoms): 527 to 528 s each on 32 vCPUs (AMD EPYC).", "single points of a molecule in VASP, in rev-vdW-DF2, optB88-vdW, BEEF-vdW (59 atoms): 360 s on 32 vCPUs (Intel Xeon).", "single points of a molecule in VASP, in r²SCAN+rVV10 (59 atoms): 431 s on 32 vCPUs (AMD EPYC).", "rev-vdW-DF2 relaxation of a molecule in VASP, with the learned potential PET-MAD-S choosing the steps (2 atoms): 160 s on 8 vCPUs (AMD EPYC).", "single points of a molecule in VASP, in rev-vdW-DF2, optB88-vdW, BEEF-vdW (2 atoms): 206 s on 8 vCPUs (AMD EPYC).", "single points of a molecule in VASP, in r²SCAN+rVV10 (2 atoms): 183 s on 8 vCPUs (AMD EPYC).", "search over packings with the learned potential PET-MAD-S and D3 (74 atoms): 480 s on 16 vCPUs (AMD EPYC).", "rev-vdW-DF2 relaxation in VASP, with the learned potential PET-MAD-S choosing the steps, 6 runs (74 to 156 atoms): 2,097 to 10,921 s each on 32 vCPUs (AMD EPYC, Intel Xeon).", "rev-vdW-DF2 relaxation in VASP, with the learned potential PET-MAD-S choosing the steps, 6 runs (16 to 40 atoms): 360 to 1,717 s each on 16 vCPUs (AMD EPYC, Intel Xeon).", "single points in VASP, in rev-vdW-DF2, optB88-vdW, BEEF-vdW, 4 runs (74 to 156 atoms): 1,515 to 5,922 s each on 32 vCPUs (AMD EPYC, Intel Xeon).", "single points in VASP, in rev-vdW-DF2, optB88-vdW, BEEF-vdW, 4 runs (16 to 40 atoms): 1,575 to 5,274 s each on 16 vCPUs (AMD EPYC).", "single points in VASP, in r²SCAN+rVV10, 4 runs (16 to 156 atoms): 2,540 to 14,246 s each on 32 vCPUs (AMD EPYC, Intel Xeon).", "single points in VASP, in rev-vdW-DF2, with spin, 2 runs (74 to 156 atoms): 564 to 2,738 s each on 32 vCPUs (AMD EPYC, Intel Xeon).", "search over packings with the learned potential PET-MAD-S and D3 (156 atoms): 1,134 s on 32 vCPUs (AMD EPYC)."]}